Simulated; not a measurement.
{"material": "Fm-3m CaF₂(110) on R-3m Sr₃V₂O₈(01-12)", "family": "junctions of semiconductors and insulators", "design": {"substrate": "Sr3V2O8", "film": "CaF2", "fit": 1}, "method": "One abrupt interface between two stoichiometric slabs in vacuum, at 0 K, with the film strained to the substrate. Indices are on the axes of each space group's standard setting. Each crystal was relaxed beforehand in r²SCAN+rVV10 in VASP. The learned potential PET-MAD ranked its faces and endings, and with D3 chose the arrangement, and but for magnetic metals and some other magnets set the film's thinning and inner displacements and each slab's far face, which DFT holds as they are. r²SCAN+rVV10 in our DFT code (PAW, 480 eV, dipole correction) relaxed up to 6 Å on each side of the interface, and the same atoms of each slab alone, for up to three pairs of endings. The values are those of the pair with the highest work of separation less the cost of its two cuts, which is the potential's less what the bare slabs gain in DFT. Band edges are those of the unstrained bulk crystals in HSE06, plus any spin–orbit shift from r²SCAN in VASP, lined up by the atoms' potentials in each slab's middle, and followed to the interface along any field there.", "check_against_measurements": {"summary": "The valence offsets were compared with published measurements on 103 pairs, whatever face was measured, and the conduction offsets on 40, many of them derived from measured gaps. They were 0.91 and 0.93 eV off (root mean square). Half of the valence offsets were within 0.38 eV, but 19 missed by over 1 eV, and the worst by 3.9 eV. Sorted afterwards, those with a face that is said to be made neutral by a partly filled plane, or with a warning of a field, did no better than predicting no change, and those with a gap of over 6 eV were about 1.2 eV off. The work and the dipole are unchecked. About a fifth of the library was added after this comparison: most of its magnets, ordered alloys and semimetals, every crystal of over 24 atoms, and those with Pr, Nd or a noble gas.", "properties": {"valence offset": {"bar": "missed, with a mean error in a change of 0.92 eV, against a bar of 0.35 and 1.76 for predicting no change", "least_change_taken_as_resolved": "0.95 eV"}, "conduction offset": {"bar": "missed, with a mean error in a change of 0.70 eV, against a bar of 0.35 and 1.42 for predicting no change", "least_change_taken_as_resolved": "0.95 eV"}}}, "known_limit": "Our DFT code often warns that a k-mesh, which is shifted off Γ, lacks the crystal's symmetry. For 107 bulk crystals with that warning, the HSE06 gaps were within 0.1 eV of VASP's. Its effect on the slabs is untested.", "warnings": ["Nothing tests how far the two crystals would react in time, or whether this interface could be grown. Other faces, endings or oxygen contents can give very different values."], "substrate": {"formula": "Sr3V2O8", "space_group": "R-3m", "lattice_lengths_A": [5.579, 5.579, 20.135], "face": "(01-12)", "cells_in_the_ending": 1, "outer_planes_before_relaxing": "SrO, O at 0.5 Å, V at 1.2 Å, SrO₂ at 1.9 Å", "on_the_relaxed_bare_face": "each element's outermost atom lies at a depth of 0.0 Å for O, 0.6 Å for Sr and 1.2 Å for V", "hse06_gap_eV": 5.23, "r2scan_rvv10_gap_without_spin_orbit_coupling_eV": 4.06, "spin_orbit_coupling_included": true, "bare_ionisation_energy_eV": 7.24, "bare_electron_affinity_eV": 2.01}, "film": {"formula": "CaF2", "space_group": "Fm-3m", "lattice_lengths_A": [5.427, 5.427, 5.427], "face": "(110)", "cells_in_the_ending": 1, "outer_planes_before_relaxing": "CaF₂, CaF₂ at 1.9 Å", "on_the_relaxed_bare_face": "each element's outermost atom lies at a depth of 0.0 Å for F and 0.2 Å for Ca", "note": "The lattice lengths are the unstrained crystal's, and the bare levels the strained film's.", "hse06_gap_eV": 9.49, "r2scan_rvv10_gap_without_spin_orbit_coupling_eV": 7.94, "spin_orbit_coupling_included": false, "bare_ionisation_energy_eV": 8.94, "bare_electron_affinity_eV": -0.55}, "fit": "2 cells of CaF₂(110) on 1 of Sr₃V₂O₈(01-12), with [001] along [2-1-10], in 41.5 Å² and 125 atoms; the film is strained by +2.8% and −3.0% in the plane and +0.7% along its normal", "values": {"valence_offset_eV": -2.46, "conduction_offset_eV": 1.8, "work_of_separation_J_per_m2": 1.09, "shortest_distance_across_A": 2.22, "interface_dipole_eV": -0.76, "alignment": "straddling (type I), with the lower conduction edge in Sr₃V₂O₈ and the higher valence edge in Sr₃V₂O₈"}, "standard_errors": {}, "definitions": {"valence_offset_eV": "The film's valence edge less the substrate's.", "conduction_offset_eV": "The film's conduction edge less the substrate's.", "work_of_separation_J_per_m2": "The energy to part the interface into two relaxed slabs, with the film still strained.", "shortest_distance_across_A": "The shortest distance between an atom of the substrate and one of the film.", "interface_dipole_eV": "How far joining raises the film's levels against the substrate's, from where a common vacuum level puts them."}, "search": ["the learned potential PET-MAD, with D3's dispersion, relaxed 32 placings, and has a work of separation of 1.15 J/m² for this one", "Sr₃V₂O₈ ends, before relaxing and in one cell of its face, in SrO, O at 0.5 Å, V at 1.2 Å, SrO₂ at 1.9 Å", "CaF₂ ends, before relaxing and in one cell of its face, in CaF₂, CaF₂ at 1.9 Å"], "other_endings": [], "bonding": "shortest distance across 2.22 Å (Ca–O, the film's atom first); contacts within 1.17 times their covalent radii and 0.7 Å of both atoms' shortest: Ca–O 4.8 per nm² at 2.22–2.28 Å, F–Sr 7.2 per nm² at 2.49–2.63 Å", "structure": {"cell_A": [[5.579, 0.0, 0.0], [0.0, 7.445, 0.0], [0.0, 0.0, 56.0]], "symbols": "O Sr O V O O Sr O O V O Sr O O Sr O V O O Sr O O V O Sr O O Sr O V O O Sr O O V O Sr O O Sr O V O O Sr O O V O Sr O O Sr O V O O Sr O O V O Sr O Ca F F Ca F F Ca F F Ca F F Ca F F Ca F F Ca F F Ca F F Ca F F Ca F F Ca F F Ca F F Ca F F Ca F F Ca F F Ca F F Ca F F Ca F F Ca F F Ca F F", "substrate_atoms": 65, "positions_from_the_learned_potential_A": [[2.36, 3.59, 7.58], [0.09, 2.87, 8.22], [2.17, 6.24, 8.35], [2.67, 4.71, 8.8], [4.3, 1.29, 9.62], [1.4, 1.45, 9.74], [0.25, 6.61, 9.93], [1.56, 4.33, 10.1], [4.35, 4.61, 9.35], [2.87, 1.16, 10.55], [2.74, 7.09, 11.33], [0.03, 2.87, 11.57], [2.99, 2.36, 11.77], [5.51, 5.38, 12.12], [2.81, 4.88, 12.36], [0.04, 0.68, 12.59], [5.58, 6.6, 13.32], [1.4, 3.37, 13.97], [4.18, 3.37, 13.97], [2.79, 1.17, 14.13], [4.18, 6.42, 14.29], [1.4, 6.42, 14.29], [5.58, 3.19, 14.95], [5.58, 1.66, 15.69], [2.79, 4.95, 15.89], [5.58, 4.41, 16.15], [2.79, 0.02, 16.47], [5.58, 6.93, 16.73], [2.79, 2.78, 16.94], [2.79, 1.25, 17.67], [4.18, 5.46, 18.33], [1.39, 5.46, 18.33], [5.58, 3.26, 18.49], [1.39, 1.07, 18.65], [4.18, 1.07, 18.65], [2.79, 5.28, 19.31], [2.79, 3.75, 20.04], [0.0, 7.04, 20.25], [2.79, 6.5, 20.51], [0.0, 2.11, 20.83], [2.79, 1.58, 21.09], [5.58, 4.87, 21.29], [5.58, 3.34, 22.03], [1.4, 0.1, 22.69], [4.18, 0.1, 22.69], [2.79, 5.35, 22.85], [4.18, 3.16, 23.01], [1.4, 3.16, 23.01], [5.58, 7.37, 23.66], [5.57, 5.84, 24.37], [2.76, 1.67, 24.57], [0.08, 1.15, 24.86], [2.62, 4.22, 25.22], [5.57, 3.69, 25.55], [2.99, 6.94, 25.66], [2.77, 5.43, 26.43], [3.9, 2.18, 26.76], [1.16, 2.03, 27.44], [5.25, 7.44, 27.07], [1.31, 5.42, 27.33], [4.21, 5.14, 27.3], [2.79, 1.98, 28.04], [3.27, 0.5, 28.77], [0.25, 3.99, 29.1], [2.88, 3.31, 29.07], [0.3, 1.72, 48.21], [1.62, 7.31, 48.42], [4.55, 7.31, 48.42], [3.09, 7.31, 46.56], [4.49, 1.72, 46.44], [1.68, 1.72, 46.44], [0.3, 1.72, 44.5], [1.71, 7.31, 44.54], [4.47, 7.31, 44.54], [3.09, 7.31, 42.6], [4.5, 1.73, 42.6], [1.68, 1.73, 42.6], [0.3, 1.73, 40.67], [1.71, 7.31, 40.67], [4.46, 7.31, 40.67], [3.09, 7.31, 38.73], [4.5, 1.73, 38.73], [1.68, 1.73, 38.73], [0.3, 1.73, 36.8], [1.71, 7.31, 36.8], [4.46, 7.31, 36.8], [3.08, 7.31, 34.87], [4.52, 1.67, 34.83], [1.7, 1.71, 34.83], [0.39, 1.72, 32.86], [1.74, 7.17, 32.91], [4.51, 7.37, 32.68], [3.04, 7.13, 30.91], [5.05, 2.37, 30.8], [2.05, 1.62, 31.25], [0.3, 5.45, 48.21], [1.62, 3.58, 48.42], [4.55, 3.58, 48.42], [3.09, 3.58, 46.56], [4.49, 5.45, 46.44], [1.68, 5.45, 46.44], [0.3, 5.45, 44.5], [1.71, 3.59, 44.54], [4.47, 3.59, 44.54], [3.09, 3.59, 42.6], [4.5, 5.45, 42.6], [1.68, 5.45, 42.6], [0.3, 5.45, 40.67], [1.71, 3.59, 40.67], [4.46, 3.59, 40.67], [3.09, 3.59, 38.73], [4.5, 5.45, 38.73], [1.68, 5.45, 38.73], [0.3, 5.45, 36.8], [1.71, 3.59, 36.8], [4.46, 3.59, 36.8], [3.09, 3.59, 34.93], [4.5, 5.52, 34.82], [1.67, 5.45, 34.9], [0.29, 5.45, 32.91], [1.7, 3.64, 33.01], [4.51, 3.6, 33.08], [3.16, 3.53, 31.28], [4.51, 5.34, 30.83], [1.64, 5.29, 30.85]], "relaxed_positions_A": [[2.36, 3.59, 7.58], [0.09, 2.87, 8.22], [2.17, 6.24, 8.35], [2.67, 4.71, 8.8], [4.3, 1.29, 9.62], [1.4, 1.45, 9.74], [0.25, 6.61, 9.93], [1.56, 4.33, 10.1], [4.35, 4.61, 9.35], [2.87, 1.16, 10.55], [2.74, 7.09, 11.33], [0.03, 2.87, 11.57], [2.99, 2.36, 11.77], [5.51, 5.38, 12.12], [2.81, 4.88, 12.36], [0.04, 0.68, 12.59], [5.58, 6.6, 13.32], [1.4, 3.37, 13.97], [4.18, 3.37, 13.97], [2.79, 1.17, 14.13], [4.18, 6.42, 14.29], [1.4, 6.42, 14.29], [5.58, 3.19, 14.95], [5.58, 1.66, 15.69], [2.79, 4.95, 15.89], [5.58, 4.41, 16.15], [2.79, 0.02, 16.47], [5.58, 6.93, 16.73], [2.79, 2.78, 16.94], [2.79, 1.25, 17.67], [4.18, 5.46, 18.33], [1.39, 5.46, 18.33], [5.58, 3.26, 18.49], [1.39, 1.07, 18.65], [4.18, 1.07, 18.65], [2.79, 5.28, 19.31], [2.79, 3.75, 20.04], [0.0, 7.04, 20.25], [2.79, 6.5, 20.51], [0.0, 2.11, 20.83], [2.79, 1.58, 21.09], [5.58, 4.87, 21.29], [5.58, 3.34, 22.03], [1.4, 0.1, 22.69], [4.18, 0.1, 22.69], [2.79, 5.35, 22.85], [4.18, 3.16, 23.01], [1.4, 3.16, 23.01], [5.58, 7.37, 23.66], [5.57, 5.85, 24.4], [2.76, 1.67, 24.55], [0.08, 1.16, 24.85], [2.61, 4.22, 25.23], [5.56, 3.68, 25.52], [2.96, 6.93, 25.67], [2.76, 5.43, 26.44], [3.89, 2.16, 26.76], [1.16, 2.02, 27.47], [5.27, 7.42, 27.03], [1.32, 5.41, 27.37], [4.22, 5.13, 27.29], [2.79, 1.96, 28.05], [3.28, 0.49, 28.78], [0.23, 3.98, 29.07], [2.9, 3.29, 29.08], [0.3, 1.71, 48.2], [1.62, 7.3, 48.4], [4.55, 7.3, 48.41], [3.08, 7.3, 46.54], [4.48, 1.71, 46.42], [1.68, 1.71, 46.42], [0.3, 1.72, 44.49], [1.71, 7.3, 44.53], [4.46, 7.3, 44.53], [3.09, 7.3, 42.58], [4.5, 1.72, 42.58], [1.67, 1.72, 42.58], [0.3, 1.72, 40.65], [1.71, 7.3, 40.65], [4.46, 7.3, 40.65], [3.09, 7.3, 38.72], [4.5, 1.72, 38.72], [1.67, 1.72, 38.72], [0.3, 1.72, 36.79], [1.71, 7.3, 36.79], [4.46, 7.3, 36.79], [3.08, 7.3, 34.84], [4.52, 1.67, 34.84], [1.7, 1.7, 34.84], [0.38, 1.71, 32.86], [1.72, 7.15, 32.93], [4.49, 7.36, 32.71], [3.04, 7.12, 30.9], [5.07, 2.38, 30.83], [2.06, 1.61, 31.3], [0.3, 5.44, 48.2], [1.62, 3.58, 48.4], [4.55, 3.57, 48.41], [3.08, 3.58, 46.54], [4.48, 5.44, 46.42], [1.68, 5.44, 46.42], [0.3, 5.44, 44.49], [1.71, 3.58, 44.53], [4.46, 3.58, 44.53], [3.09, 3.58, 42.58], [4.5, 5.44, 42.58], [1.67, 5.44, 42.58], [0.3, 5.44, 40.65], [1.71, 3.58, 40.65], [4.46, 3.58, 40.65], [3.09, 3.58, 38.72], [4.5, 5.44, 38.72], [1.67, 5.44, 38.72], [0.3, 5.44, 36.79], [1.71, 3.58, 36.79], [4.46, 3.58, 36.79], [3.09, 3.58, 34.91], [4.5, 5.5, 34.83], [1.68, 5.44, 34.9], [0.28, 5.43, 32.89], [1.69, 3.63, 33.02], [4.5, 3.58, 33.09], [3.15, 3.52, 31.28], [4.51, 5.33, 30.86], [1.64, 5.28, 30.86]], "largest_force_eV_per_A": 0.031}, "run_times": ["structure search with the learned potential PET-MAD and D3 (125 atoms): 294 s on 16 vCPUs (AMD EPYC).", "r²SCAN+rVV10 potentials and edges of a bulk crystal in our DFT code, 2 runs (3 to 13 atoms): 9 to 11 s each on 16 vCPUs (AMD EPYC, Intel Xeon).", "HSE06 band edges of a bulk crystal in our DFT code, 2 runs (3 to 13 atoms): 5 to 22 s each on 16 vCPUs (AMD EPYC, Intel Xeon).", "r²SCAN+rVV10 relaxation of a slab in our DFT code, 3 runs (60 to 125 atoms): 37 to 220 s each on 16 vCPUs (AMD EPYC, Intel Xeon).", "r²SCAN+rVV10 single point of a slab in our DFT code, 3 runs (60 to 125 atoms): 17 to 119 s each on 16 vCPUs (AMD EPYC)."]}